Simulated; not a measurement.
{"formula": "RbCe2S4", "space_group": "Pnma", "property": "magnetic ground state among collinear orders", "method": {"name": "r²SCAN+rVV10", "program": "dft", "known_error": "On compounds of Ce, Yb and the actinides in our tests, it told rightly whether a magnet has a net moment or is an antiferromagnet in 29 of 41, and gave moments to 30 of 43 that have no magnetic order. Its competing phases and elements may have used any of our builds. Put on one zero, their energies agreed within 0.13 meV per atom in nine of ten, but about one magnetic run in fifty ended in another state."}, "notes": ["The moments are spins alone, and a site's is that within a sphere whose radius is about 0.4 of its atom's shortest bond.", "A label such as Ce1 counts that element's sites, in the structure's order.", "The polarisation is averaged over about 0.1 eV.", "r²SCAN leaves the 4f electron of trivalent Ce at the Fermi level, which can make an insulator a metal. A partly filled 4f shell has several states in r²SCAN, and a calculation can end in one that is up to 0.1 eV per atom above the lowest.", "r²SCAN+rVV10 can give a metal moments that are too large, or that the real one lacks, and can choose the wrong order.", "The moment on Ce is the spin alone, without the orbital moment, which opposes the spin and is usually larger."], "caution": "Some of these results are doubtful; see the notes after them.", "values": {"magnetic_order": "ferrimagnetic", "kind_of_order_is_decided_in_this_method": false, "net_moment_μB_per_formula_unit": 0.07, "magnetisation_T": 0.005, "site_moments_μB": {"Ce1": 0.59, "Ce2": -0.53, "S1": -0.03, "S3": 0.03}, "spin_polarisation_at_fermi_level_percent": 1, "list_of_orders": [{"order": "the ground state's order (spins opposed in none of the Ce1–Ce1 pairs at 4.16 Å, none of the Ce2–Ce2 pairs at 4.21 Å, none of the Ce1–Ce1 pairs at 4.23 Å, all of the Ce1–Ce2 pairs at 4.87 Å and all at 5.10 Å)", "energy_meV_per_magnetic_atom": -16.4}, {"order": "parallel spins with another filling of the orbitals", "energy_meV_per_magnetic_atom": -15.9}, {"order": "spins opposed in none of the Ce1–Ce1 pairs at 4.16 Å, none of the Ce2–Ce2 pairs at 4.21 Å, half of the Ce1–Ce1 pairs at 4.23 Å, 1/4 of the Ce1–Ce2 pairs at 4.87 Å and 3/4 at 5.10 Å", "energy_meV_per_magnetic_atom": -15.8}, {"order": "spins opposed in all of the Ce1–Ce1 pairs at 4.16 Å, half of the Ce2–Ce2 pairs at 4.21 Å, half of the Ce1–Ce1 pairs at 4.23 Å, half of the Ce1–Ce2 pairs at 4.87 Å and half at 5.10 Å", "energy_meV_per_magnetic_atom": -13.7}, {"order": "parallel spins", "energy_meV_per_magnetic_atom": 0}]}, "structure": {"cell": {"a": 12.524, "b": 4.173, "c": 14.846}, "sites": [["Rb", "4c", 0.2451, 0.25, 0.1587], ["Ce", "4c", 0.0718, 0.25, 0.3915], ["Ce", "4c", 0.0768, 0.25, 0.8953], ["S", "4c", 0.0712, 0.25, 0.5766], ["S", "4c", 0.2908, 0.25, 0.8425], ["S", "4c", 0.381, 0.25, 0.5146], ["S", "4c", 0.4815, 0.25, 0.2833]], "relaxed_in": "r²SCAN+rVV10", "starting_structure": "a guess, made by putting other elements into another crystal's structure, and relaxing or resizing it with learned potentials"}, "ground_state": {"method": "r²SCAN+rVV10", "program": "dft", "energy_above_hull_meV_per_atom": 14}, "notes_on_the_results": {"notes": ["By their coarse meshes of k-points, the list's energies can be several meV off.", "The magnetic order is undecided, since the lowest states are too close to rank with confidence. One of them has a net moment of 0.4 μB per formula unit, and the values are for another. Spins are parallel out to 4.24 Å, and opposed in all of the Ce1–Ce2 pairs at 4.87 Å and in all at 5.09 Å.", "This is the lowest state found from 45 collinear starts. The list's distances and energies, per Ce, are from rougher runs with fewer k-points, on the structure relaxed from parallel spins. With the two compared states relaxed and with the full k-points, this state lies 18.2 meV per Ce below the state that is the list's zero. The list leaves out further states, from −15.7 up.", "The ground state's Fermi level lies less than 0.1 eV above a gap of about 1.0 eV, with 4 electrons between them for every 28 atoms, and less than 0.1 eV below a gap of about 0.6 eV, with 4 holes between them for every 28 atoms. The majority spin has a gap of 0.61 eV, with the Fermi level within 0.05 eV of its lower edge."]}}